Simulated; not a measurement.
{"series": "added HX (9.7 per nm², or 3 for each (1×1) cell of the unreconstructed face), on bare Cu₂O(111)", "what_changes": "the halogen X", "about": "These values are gathered from the members' own records, and the series may have further members that aren't given here. A pair of members is compared in the methods that have both. The methods disagree on it if two put it in opposite orders, each by more than any stated margin, and it's otherwise too close to tell if one is within that margin. Signs are counted likewise. A percentage is null where the mean size is within the margin. Agreement between methods doesn't show that they're right.", "quantities": [{"quantity": "the mean energy of HX(g) → HX(surface, split or whole), in eV", "methods_and_checks": ["r²SCAN+rVV10, on the lowest structures that a search on learned potentials and DFT's relaxations found. A mean or a change counts from the starting surface. RPBE, rev-vdW-DF2 and HSE06 are single points on the r²SCAN+rVV10 structures and lattice, and of those only rev-vdW-DF2 has dispersion. The cell keeps the untreated lattice, so a modified layer can be strained. Energies have no zero-point, thermal or spin–orbit terms, and none is a barrier. These values haven't been checked against measurements."], "members": [{"member": "F", "note": "Back bonds broken in the cell: 8. Added atoms that lie beneath a neighbour, other than H on N, O or a halogen: 0. Atoms other than H, N, O, S and halogens that lie over 1.2 Å from the starting places that they best match: 4 Cu (up to 1.7 Å). Still whole: 8 of the 12 HF. New bonds among the surface's own atoms: 16 Cu–Cu.", "r²SCAN+rVV10": -0.92, "RPBE": -0.53, "rev-vdW-DF2": -0.81, "HSE06": -0.82}, {"member": "Cl", "note": "Back bonds broken in the cell: 30. Added atoms that lie beneath a neighbour, other than H on N, O or a halogen: 5. Atoms other than H, N, O, S and halogens that lie over 1.2 Å from the starting places that they best match: 10 Cu (up to 4.9 Å; 8 lifted by over 1.5 Å, and at most 4.5). With so many moved, another matching of the atoms could give far fewer broken and new bonds. Still whole: 0 of the 12 HCl. New bonds among the surface's own atoms: 8 Cu–Cu and 2 Cu–O. These changes count from a shifted, turned or mirrored copy of the starting surface, which is nearer to this structure. Formed, and still on the surface: 4 H₂O (4 bonded to an atom of the surface).", "r²SCAN+rVV10": -1.42, "RPBE": -0.92, "rev-vdW-DF2": -1.28, "HSE06": -1.39}, {"member": "Br", "note": "Back bonds broken in the cell: 35. Added atoms that lie beneath a neighbour, other than H on N, O or a halogen: 5. Atoms other than H, N, O, S and halogens that lie over 1.2 Å from the starting places that they best match: 10 Cu (up to 5.1 Å; 8 lifted by over 1.5 Å, and at most 4.7). With so many moved, another matching of the atoms could give far fewer broken and new bonds. Still whole: 0 of the 12 HBr. New bonds among the surface's own atoms: 11 Cu–Cu and 2 Cu–O. Formed, and still on the surface: 4 H₂O (4 bonded to an atom of the surface).", "r²SCAN+rVV10": -1.6, "RPBE": -1.05, "rev-vdW-DF2": -1.45, "HSE06": -1.55}], "agreement": {"margin": 0.03, "all methods": {"on_each_member's_sign": {"agree": 3, "disagree": 0}, "on_each_pair's_order": {"agree": 3, "disagree": 0}}, "RPBE against r²SCAN+rVV10": {"on_each_member's_sign": {"agree": 3, "disagree": 0}, "on_each_pair's_order": {"agree": 3, "disagree": 0}, "mean_difference": 0.48, "mean_absolute_difference_as_percent_of_the_mean_size": 36.5, "mean_absolute_difference_in_changes_between_members_as_percent_of_their_mean_size": 23.5}, "rev-vdW-DF2 against r²SCAN+rVV10": {"on_each_member's_sign": {"agree": 3, "disagree": 0}, "on_each_pair's_order": {"agree": 3, "disagree": 0}, "mean_difference": 0.133, "mean_absolute_difference_as_percent_of_the_mean_size": 10.2, "mean_absolute_difference_in_changes_between_members_as_percent_of_their_mean_size": 5.9}, "HSE06 against r²SCAN+rVV10": {"on_each_member's_sign": {"agree": 3, "disagree": 0}, "on_each_pair's_order": {"agree": 3, "disagree": 0}, "mean_difference": 0.06, "mean_absolute_difference_as_percent_of_the_mean_size": 4.6, "mean_absolute_difference_in_changes_between_members_as_percent_of_their_mean_size": 10.3}}}, {"quantity": "the rise of the vacuum level over the slab's inside, in eV", "methods_and_checks": ["r²SCAN+rVV10, on the lowest structures that a search on learned potentials and DFT's relaxations found. A mean or a change counts from the starting surface. RPBE, rev-vdW-DF2 and HSE06 are single points on the r²SCAN+rVV10 structures and lattice, and of those only rev-vdW-DF2 has dispersion. The cell keeps the untreated lattice, so a modified layer can be strained. Energies have no zero-point, thermal or spin–orbit terms, and none is a barrier. These values haven't been checked against measurements. A rebuilt layer's shift of levels depends on the structure that its search ended in, which all the methods share. In 76 such layers a second search moved it by a mean 22% (0.24 eV) in r²SCAN+rVV10, and by up to 2 eV, with a change of sign. It moved 78 plain overlayers' shifts by a mean 4%, and seven of those by 0.05 to 0.5 eV."], "members": [{"member": "F", "r²SCAN+rVV10": 1.04, "RPBE": 1.08, "rev-vdW-DF2": 1.02, "HSE06": 1.27}, {"member": "Cl", "r²SCAN+rVV10": 0.43, "RPBE": 0.5, "rev-vdW-DF2": 0.4, "HSE06": 0.71}, {"member": "Br", "r²SCAN+rVV10": 0.55, "RPBE": 0.6, "rev-vdW-DF2": 0.48, "HSE06": 0.83}], "agreement": {"margin": 0.03, "all methods": {"on_each_member's_sign": {"agree": 3, "disagree": 0}, "on_each_pair's_order": {"agree": 3, "disagree": 0}}, "RPBE against r²SCAN+rVV10": {"on_each_member's_sign": {"agree": 3, "disagree": 0}, "on_each_pair's_order": {"agree": 3, "disagree": 0}, "mean_difference": 0.0533, "mean_absolute_difference_as_percent_of_the_mean_size": 7.9, "mean_absolute_difference_in_changes_between_members_as_percent_of_their_mean_size": 4.9}, "rev-vdW-DF2 against r²SCAN+rVV10": {"on_each_member's_sign": {"agree": 3, "disagree": 0}, "on_each_pair's_order": {"agree": 3, "disagree": 0}, "mean_difference": -0.04, "mean_absolute_difference_as_percent_of_the_mean_size": 5.9, "mean_absolute_difference_in_changes_between_members_as_percent_of_their_mean_size": 8.2}, "HSE06 against r²SCAN+rVV10": {"on_each_member's_sign": {"agree": 3, "disagree": 0}, "on_each_pair's_order": {"agree": 3, "disagree": 0}, "mean_difference": 0.263, "mean_absolute_difference_as_percent_of_the_mean_size": 39.1, "mean_absolute_difference_in_changes_between_members_as_percent_of_their_mean_size": 8.2}}}, {"quantity": "the energy to take off CuX(g), in eV", "methods_and_checks": ["r²SCAN+rVV10. Each value is one local removal from the lowest structure that a search found, with ligands from within 5 Å. What stays behind was only relaxed, so a value is an upper bound, and can jump by several eV between members with the atom that was within reach and how well its hole heals. All the methods share those structures, so their agreement doesn't make such a jump a trend in etching. None has been checked against a measurement. RPBE, rev-vdW-DF2 and HSE06 are single points on the r²SCAN+rVV10 structures and lattice, and of those only rev-vdW-DF2 has dispersion. The cell keeps the untreated lattice, so a modified layer can be strained. Energies have no zero-point, thermal or spin–orbit terms, and none is a barrier."], "members": [{"member": "F", "note": "Bonds cut: 4 Cu–Cu, 2 Cu–O and 1 F–H. It had none of its 1 ligand, and took 1 from other atoms.", "r²SCAN+rVV10": 3.23, "RPBE": 2.28, "rev-vdW-DF2": 2.82, "HSE06": 2.67}, {"member": "Cl", "note": "Bonds cut: 1 Cu–O, 1 Cu–Cu and 2 Cu–Cl. It had 1 of its 1 ligand already.", "r²SCAN+rVV10": 2.72, "RPBE": 1.68, "rev-vdW-DF2": 2.31, "HSE06": 2.08}, {"member": "Br", "note": "Bonds cut: 1 Cu–Cu and 2 Cu–Br. It had 1 of its 1 ligand already.", "r²SCAN+rVV10": 2.84, "RPBE": 1.62, "rev-vdW-DF2": 2.39, "HSE06": 2.12}], "agreement": {"margin": 0.03, "all methods": {"on_each_member's_sign": {"agree": 3, "disagree": 0}, "on_each_pair's_order": {"agree": 2, "disagree": 1}}, "RPBE against r²SCAN+rVV10": {"on_each_member's_sign": {"agree": 3, "disagree": 0}, "on_each_pair's_order": {"agree": 2, "disagree": 1}, "mean_difference": -1.07, "mean_absolute_difference_as_percent_of_the_mean_size": 36.5, "mean_absolute_difference_in_changes_between_members_as_percent_of_their_mean_size": 52.9}, "rev-vdW-DF2 against r²SCAN+rVV10": {"on_each_member's_sign": {"agree": 3, "disagree": 0}, "on_each_pair's_order": {"agree": 3, "disagree": 0}, "mean_difference": -0.423, "mean_absolute_difference_as_percent_of_the_mean_size": 14.4, "mean_absolute_difference_in_changes_between_members_as_percent_of_their_mean_size": 7.8}, "HSE06 against r²SCAN+rVV10": {"on_each_member's_sign": {"agree": 3, "disagree": 0}, "on_each_pair's_order": {"agree": 3, "disagree": 0}, "mean_difference": -0.64, "mean_absolute_difference_as_percent_of_the_mean_size": 21.8, "mean_absolute_difference_in_changes_between_members_as_percent_of_their_mean_size": 31.4}}}, {"quantity": "the energy to take off H₂O(g), in eV", "methods_and_checks": ["r²SCAN+rVV10. Each value is one local removal from the lowest structure that a search found, with ligands from within 5 Å. What stays behind was only relaxed, so a value is an upper bound, and can jump by several eV between members with the atom that was within reach and how well its hole heals. All the methods share those structures, so their agreement doesn't make such a jump a trend in etching. None has been checked against a measurement. RPBE, rev-vdW-DF2 and HSE06 are single points on the r²SCAN+rVV10 structures and lattice, and of those only rev-vdW-DF2 has dispersion. The cell keeps the untreated lattice, so a modified layer can be strained. Energies have no zero-point, thermal or spin–orbit terms, and none is a barrier."], "members": [{"member": "F", "note": "Bonds cut: 3 Cu–O and 1 F–H. It had 1 of its 2 ligands, and took 1 from other atoms.", "r²SCAN+rVV10": 1.27, "RPBE": 0.93, "rev-vdW-DF2": 1.32, "HSE06": 1.32}, {"member": "Cl", "note": "Bonds cut: 1 Cu–O. It had 2 of its 2 ligands already.", "r²SCAN+rVV10": 0.85, "RPBE": 0.21, "rev-vdW-DF2": 0.73, "HSE06": 0.57}, {"member": "Br", "note": "Bonds cut: 1 Cu–O. It had 2 of its 2 ligands already.", "r²SCAN+rVV10": 0.8, "RPBE": 0.13, "rev-vdW-DF2": 0.68, "HSE06": 0.49}], "agreement": {"margin": 0.03, "all methods": {"on_each_member's_sign": {"agree": 3, "disagree": 0}, "on_each_pair's_order": {"agree": 3, "disagree": 0}}, "RPBE against r²SCAN+rVV10": {"on_each_member's_sign": {"agree": 3, "disagree": 0}, "on_each_pair's_order": {"agree": 3, "disagree": 0}, "mean_difference": -0.55, "mean_absolute_difference_as_percent_of_the_mean_size": 56.5, "mean_absolute_difference_in_changes_between_members_as_percent_of_their_mean_size": 70.2}, "rev-vdW-DF2 against r²SCAN+rVV10": {"on_each_member's_sign": {"agree": 3, "disagree": 0}, "on_each_pair's_order": {"agree": 3, "disagree": 0}, "mean_difference": -0.0633, "mean_absolute_difference_as_percent_of_the_mean_size": 9.9, "mean_absolute_difference_in_changes_between_members_as_percent_of_their_mean_size": 36.2}, "HSE06 against r²SCAN+rVV10": {"on_each_member's_sign": {"agree": 3, "disagree": 0}, "on_each_pair's_order": {"agree": 3, "disagree": 0}, "mean_difference": -0.18, "mean_absolute_difference_as_percent_of_the_mean_size": 21.9, "mean_absolute_difference_in_changes_between_members_as_percent_of_their_mean_size": 76.6}}}]}